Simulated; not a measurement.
{"reaction": "Ir(C2H4)2Cp + AlCl3 → Ir(C2H4)2Cl + AlCpCl2", "what": "Exchange of ligands in the gas: Cp on Ir changes places with Cl on the Al of AlCl3.", "abbreviations": {"Cp": "cyclopentadienyl, C5H5"}, "about": "One reaction of two uncharged molecules in the gas. The first is a precursor for atomic layer or chemical vapour deposition, a fragment of one or the product of its earlier exchanges, and the other a co-reactant, etchant, by-product or radical that it may meet. Such reactions run where doses overlap, and are only analogues of those on a surface. The reaction was listed by rule, so the same pair may react faster in another way, and its molecules may never have been made. Each is taken as a monomer, though some, such as BH3 and many of Al's, dimerise. Formulas show which atoms are joined, and no multiple bonds.", "method": {"program": "PySCF 2.15.1, in Gaussian basis sets with density fitting. Elements beyond Kr have scalar-relativistic core potentials, and lighter ones no relativity.", "search": "The learned potential OrbMol-v2 searched each molecule's shapes, conformers and spins. It sought the path from random guesses with the bonds half made, and by drawing the free molecules together, and followed each saddle down on both sides. Isomers of one complex are taken to interconvert freely.", "structures": "The lowest few forms of each molecule and the lowest path's saddles were relaxed in ωB97X-D3(BJ), in def2-TZVP with def2-SVP on C and H. So were that path's intermediates, and the reactants' complex and the deepest one where the potential binds them by over 34 kJ/mol, in one whole spin. That functional also gave the harmonic vibrations (by finite differences), the dipoles, the Mayer bond orders and the Hirshfeld charges, whose free atoms are spherical, spin-restricted Hartree–Fock ones.", "energies": "Single points on those structures in def2-TZVPD, with no counterpoise correction. ωB97M-V is the main method, and each molecule has the spin that is lowest in it. Open shells are unrestricted, and so is a singlet saddle, pair's complex or molecule with a partly filled d shell, where ωB97X-D3(BJ) finds that lower. Those states were tested for stability only in that functional, from which the others start. The d⁰ molecules of Cr, Ru and Os were tested too, unless a doubt says otherwise, but are taken as open shells only where all four functionals prefer that by 8 kJ/mol or more, since exact exchange favours it. Other singlet molecules are restricted and untested. r²SCAN has no exact exchange, and usually puts barriers too low. Spin–orbit coupling is left out, but for the levels of free O, OH and halogen atoms, which are from separate first-order PBE0 runs in our DFT code.", "thermal_terms": "Ideal gases at 1 bar, of rigid rotors with unscaled harmonic vibrations, each in one conformer. The entropy of modes under about 100 cm⁻¹ is damped by Grimme's formula. All the methods share these terms.", "rates": "Transition-state theory from the free reactants over each saddle, with Eckart's tunnelling. That is in series with their meeting, as hard spheres 5 Å across, and with the products' parting, by detailed balance with such a meeting (or for a single product, with its falling apart at kT/h). They're forward rates, in the limit of high pressure, with any complex in a steady state. An error of 10 kJ/mol changes one eightfold at 300 °C. The shared entropies' error can be tenfold too, and isn't in the spread."}, "known_errors": ["Against measurements on small molecules, ωB97M-V missed three of our five marks. Its reaction enthalpies are off by 7 kJ/mol on average (8%) in 27 cases with no transition metal, which passed, and by 20 (24%) in 14 with one, which missed. Its 16 rates of abstraction are off threefold on average, which passed. Its 12 other rates are off twentyfold, and their changes between like cases by 106%, which missed. The worst are its only two of transition metals: Ti(NMe2)4 with NH3 is ten million times too slow, for no known reason, and Fe(CO)4 with H2, which changes spin, 20,000 times too fast. Its 20 activation energies are off by 7 kJ/mol (42%), which missed. In that order CCSD(T), which lacks that Ti case, is off by 6%, 16%, elevenfold, eightfold and 21%. Four more cases have no calculated rate. Nearly all the rates are of silanes and germanes, and none is of Mo, W, Ru, Rh or Ir, nor of an exchange between centres, a silylation, an addition to an oxo or a transfer of O.", "In 47 random cases with a rate, most of them small, a separate search from other random starts gave one over ten times higher in 1 (2%), by 300,000 times, and over ten times lower in 2.", "DFT refines only the potential's lowest saddle for a stage, unless that fails. "], "molecules": {"Ir(C2H4)2Cp": {"spin": "singlet", "reacting_bonds": ["Ir–C 2.19 Å, order 0.46; summed over that group's 5 donor atoms, 1.98"], "charges_e": ["Ir +0.20"], "dipole_D": 1.51, "symmetry_number": 1}, "AlCl3": {"spin": "singlet", "reacting_bonds": ["Al–Cl 2.07 Å, order 1.27"], "charges_e": ["Al +0.54"], "dipole_D": 0.0, "symmetry_number": 6}, "Ir(C2H4)2Cl": {"spin": "singlet", "reacting_bonds": ["Ir–Cl 2.28 Å, order 0.83"], "charges_e": ["Ir +0.27"], "dipole_D": 3.87, "symmetry_number": 1}, "AlCpCl2": {"spin": "singlet", "reacting_bonds": ["Al–C 2.19 Å, order 0.47; summed over that group's 5 donor atoms, 2.18"], "charges_e": ["Al +0.46"], "dipole_D": 4.17, "symmetry_number": 1}}, "reaction_enthalpy_at_298_K_kJ_mol": {"ωB97M-V": 173.6, "PW6B95-D3(BJ)": 154.9, "PBE0-D3(BJ)": 159.7, "r²SCAN-D4": 154.3, "range": "19.3 kJ/mol, 12% of their mean size", "signs": "agree"}, "of_which_zero_point_kJ_mol": -2.1, "ωB97M-V_reaction_free_energy_at_1_bar_kJ_mol": {"100 °C": 161.9, "200 °C": 158.8, "300 °C": 155.8, "400 °C": 152.8}, "paths": [{"whole_spin": "singlet", "tries": 92, "path": "The lowest found. A lower one may exist.", "stages": [{"saddle_between": "the reactants' complex and an intermediate with both the old and the new bonds, by descents in DFT", "imaginary_mode_cm-1": "124i", "enthalpy_over_the_free_reactants_at_298_K_kJ_mol": {"ωB97M-V": 16.2, "PW6B95-D3(BJ)": 7.0, "PBE0-D3(BJ)": 7.7, "r²SCAN-D4": 2.0, "range": "14.2 kJ/mol, 173% of their mean size", "signs": "too near zero to tell"}, "of_which_zero_point_kJ_mol": 2.7, "entropy_at_298_K_J_mol_K": -196.7, "parting": ["Ir–C 2.16 Å, order 0.51; summed over that group's 5 donor atoms, 1.99", "Al–Cl 2.16 Å, order 0.94"], "forming": ["Ir–Cl 2.91 Å, order 0.21", "Al–C 2.02 Å, order 0.74; summed over that group's 5 donor atoms, 0.76"], "charge_on_the_first_reactants_atoms_e": 0.38, "structure_Å": "Ir 0.00 0.00 0.00; C 1.04 -1.85 0.34; H 1.74 -1.73 1.18; H 1.50 -2.26 -0.57; C -0.34 -2.02 0.60; H -0.71 -2.07 1.62; H -0.96 -2.55 -0.13; C -0.27 -0.67 -2.02; H -0.06 -1.74 -2.13; H 0.32 0.00 -2.66; C -1.51 -0.23 -1.52; H -2.27 -0.94 -1.21; H -1.88 0.76 -1.81; C -0.31 0.70 2.09; H -0.46 -0.04 2.88; C 0.91 1.28 1.70; H 1.86 1.03 2.17; C 0.71 2.40 0.74; H 0.84 3.40 1.21; C -0.69 2.08 0.29; H -1.21 2.65 -0.48; C -1.34 1.21 1.20; H -2.40 0.96 1.25; Al 1.98 2.49 -0.82; Cl 3.58 3.81 -0.38; Cl 2.68 0.46 -1.05; Cl 0.85 3.03 -2.56"}, {"no_barrier": "On the potential the free products can fall together into an intermediate with both the old and the new bonds with no barrier. ωB97X-D3(BJ) single points at 18 places on that approach, from +6 to -166 kJ/mol over those molecules in their lowest spins, show none over 4 kJ/mol, though one between two of them wouldn't show, and that functional and basis tend to bind more than ωB97M-V does."}], "lowest_complexes_found": [{"what": "the reactants' complex", "enthalpy_over_the_free_reactants_at_298_K_kJ_mol": {"ωB97M-V": -132.8, "PW6B95-D3(BJ)": -136.7, "PBE0-D3(BJ)": -130.3, "r²SCAN-D4": -118.5, "range": "18.2 kJ/mol, 14% of their mean size", "signs": "agree"}, "entropy_at_298_K_J_mol_K": -194.2, "parting": ["Ir–C 2.20 Å, order 0.48; summed over that group's 5 donor atoms, 2.15", "Al–Cl 2.16 Å, order 1.03"], "forming": ["Ir–Cl 3.76 Å, order 0.02", "Al–C 2.94 Å, order 0.07"], "other_bonds_between_the_two": ["Ir–Al 2.57 Å, order 0.52", "C–Al 2.78 Å, order 0.12", "C–Al 2.70 Å, order 0.16"], "charge_on_the_first_reactants_atoms_e": 0.49}, {"what": "an intermediate with both the old and the new bonds", "enthalpy_over_the_free_reactants_at_298_K_kJ_mol": {"ωB97M-V": -0.8, "PW6B95-D3(BJ)": -9.6, "PBE0-D3(BJ)": -9.3, "r²SCAN-D4": -15.4, "range": "14.6 kJ/mol, 166% of their mean size", "signs": "too near zero to tell"}, "entropy_at_298_K_J_mol_K": -179.8, "parting": ["Ir–C 2.34 Å, order 0.37; summed over that group's 5 donor atoms, 0.68", "Al–Cl 2.20 Å, order 0.81"], "forming": ["Ir–Cl 2.42 Å, order 0.41", "Al–C 2.03 Å, order 0.69; summed over that group's 5 donor atoms, 0.93"], "charge_on_the_first_reactants_atoms_e": 0.18}]}], "rates": {"°C": [100, 200, 300, 400], "log10_rate_constant_cm3_per_molecule_and_s": {"ωB97M-V": [-32.3, -27.1, -23.8, -21.4], "PW6B95-D3(BJ)": [-29.7, -25.1, -22.1, -19.9], "PBE0-D3(BJ)": [-30.4, -25.6, -22.5, -20.3], "r²SCAN-D4": [-29.6, -25.0, -22.0, -19.9], "range": [2.7, 2.1, 1.8, 1.5]}, "ωB97M-V_log10_chance_per_collision": [-22.7, -17.6, -14.2, -11.9], "ωB97M-V_limited_at_300_°C_by": "the products' parting, so this is only a ceiling, and the need to line up can make the real rate far lower", "ωB97M-V_tunnelling_factor_at_the_highest_saddle": [1.0, 1.0, 1.0, 1.0]}, "doubts": ["Some of these results are doubtful; see the notes after them."], "notes_on_the_results": {"doubts": ["DFT didn't confirm the potential's lowest saddle for a stage of the singlet path, so the one given is from its next, which was up to 39 kJ/mol higher.", "At 100 °C and 1 bar a complex's free energy in ωB97M-V is 60 kJ/mol under both the free reactants' and the products'. So once collisions have cooled it the pair can be held there, and the products may come far more slowly than this rate, which counts only free reactants."]}, "run_times": ["search over shapes, conformers and spins, with the learned potential OrbMol-v2, 4 runs (4 to 23 atoms): 13 to 173 s each on 4 vCPUs (AMD EPYC, Intel Xeon).", "ωB97X-D3(BJ) relaxations and vibrations, and single points in four functionals, in PySCF, 3 runs (13 to 23 atoms): 547 to 2,157 s each on 8 vCPUs (AMD EPYC).", "ωB97X-D3(BJ) relaxations and vibrations, and single points in four functionals, in PySCF (4 atoms): 68 s on 4 vCPUs (AMD EPYC).", "search for a reaction's path, with the learned potential OrbMol-v2 (27 atoms): 1,648 s on 16 vCPUs (AMD EPYC).", "ωB97X-D3(BJ) saddle search and vibrations, and single points in four functionals, in PySCF (27 atoms): 22,275 s on 16 vCPUs (AMD EPYC).", "ωB97X-D3(BJ) single points along a path, in PySCF (27 atoms): 1,604 s on 16 vCPUs (AMD EPYC).", "ωB97X-D3(BJ) relaxation of a complex, its vibrations, and single points in four functionals, in PySCF, 2 runs (27 atoms): 4,724 to 5,990 s each on 16 vCPUs (AMD EPYC, Intel Xeon)."]}